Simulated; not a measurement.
{"formula": "KLuP2S6", "space_group": "P-1", "property": "relaxed structure and formation energy", "method": {"name": "r²SCAN", "program": "dft", "known_error": "On compounds other than oxides and halides in our tests, it missed measured formation enthalpies by 0.06 eV per atom and volumes by 1.6% on average. Its competing phases and elements may have used any of our builds. Put on one zero, their energies agreed within 0.13 meV per atom in nine of ten, but about one magnetic run in fifty ended in another state."}, "notes": ["A learned potential took the relaxation's first steps, and DFT finished it. No distortion of lower symmetry was looked for, except any that an order of spins or orbitals brings, so the crystal may be unstable against one.", "The hull is built from a list of measured and predicted phases of these elements, in the same method. Most of those were relaxed by a learned potential and then loosely by DFT, which in a few left the potential's cell as it was.", "A label such as P1 counts that element's sites, in the structure's order.", "Our list of phases has no other structure of this formula, so none was compared.", "The gap in r²SCAN is typically 20 to 30% too narrow, by our tests."], "structure": {"cell": {"a": 6.989, "b": 7.197, "c": 9.535, "alpha": 86.08, "beta": 86.54, "gamma": 89.1}, "sites": [["K", "2i", 0.0141, 0.0963, 0.248], ["Lu", "2i", 0.4499, 0.6128, 0.2267], ["P", "2i", 0.158, 0.5211, 0.5166], ["P", "2i", 0.4446, 0.8904, 0.9367], ["S", "2i", 0.1778, 0.4882, 0.7287], ["S", "2i", 0.2047, 0.7897, 0.0447], ["S", "2i", 0.2267, 0.7765, 0.43], ["S", "2i", 0.3143, 0.332, 0.4103], ["S", "2i", 0.352, 0.3169, 0.0456], ["S", "2i", 0.4189, 0.0181, 0.7456]], "relaxed_in": "r²SCAN", "before_relaxation": {"source": "a guess, made by putting other elements into another crystal's structure, and relaxing or resizing it with learned potentials", "space_group": "P-1", "cell": {"a": 7.046, "b": 7.222, "c": 9.405, "alpha": 85.86, "beta": 87.27, "gamma": 89.53}, "sites": [["K", "2i", 0.0227, 0.1017, 0.2444], ["Lu", "2i", 0.4583, 0.6187, 0.2345], ["P", "2i", 0.1552, 0.5245, 0.5203], ["P", "2i", 0.4433, 0.8908, 0.9361], ["S", "2i", 0.1735, 0.4937, 0.7353], ["S", "2i", 0.2097, 0.7887, 0.0492], ["S", "2i", 0.2218, 0.7789, 0.4314], ["S", "2i", 0.3195, 0.3375, 0.4205], ["S", "2i", 0.3578, 0.3166, 0.0488], ["S", "2i", 0.411, 0.0171, 0.7419]]}}, "values": {"formation_energy_eV_per_atom": -1.092, "energy_above_hull_meV_per_atom": 0, "cohesive_energy_eV_per_atom": 4.06, "band_gap_eV": 2.95, "gap_is_direct": false, "least_direct_gap_eV": 3.03, "density_g_per_cm3": 3.26, "volume_Å3_per_atom": 23.88, "magnetic_order": "none", "dimensions_of_bonding": 3, "is_polar": false, "nearest_neighbours_Å": {"P–S": 2.0, "Lu–S": 2.72, "K–S": 3.15}, "neighbours": {"K": "8 S at 3.15 to 3.58 Å [1 more S at 4.04 Å]", "Lu": "7 S at 2.72 to 2.95 Å", "P1 and P2": "3 S at 2.00 to 2.05 Å and 1 P at 2.23 to 2.28 Å", "S1, S4 and S6": "1 P at 2.00 to 2.03 Å, 1 Lu at 2.72 to 2.86 Å and 1 K at 3.15 to 3.27 Å", "S2": "1 P at 2.03 Å, 1 Lu at 2.75 Å and 2 K at 3.25 and 3.31 Å", "S3": "1 P at 2.02 Å, 1 Lu at 2.73 Å and 2 K at 3.19 and 3.58 Å", "S5": "1 P at 2.05 Å, 2 Lu at 2.89 and 2.95 Å and 1 K at 3.31 Å"}, "shortest_distances_of_other_pairs_Å": {"K–P": 3.75}, "lowest_mixture_of_other_formulas": [{"formula": "K3Lu3P4S16", "space_group": "C2/c", "share_of_atoms": 0.52, "formation_energy_eV_per_atom": -1.215, "structure_is_by_analogy": true}, {"formula": "KLuP2S7", "space_group": "P2_1/c", "share_of_atoms": 0.44, "formation_energy_eV_per_atom": -1.02, "structure_is_by_analogy": true}, {"formula": "P", "share_of_atoms": 0.04}], "energy_above_that_mixture_meV_per_atom": -11}, "notes_on_the_results": {"notes": ["Through its 7 S, Lu shares edges with 1 Lu and 2 P, and corners with 3 P. Through its 3 S, P1 shares an edge with 1 Lu, and a corner with 1 Lu. Through its 3 S, P2 shares an edge with 1 Lu, and corners with 2 Lu. That count leaves out K.", "The formation energy is relative to bcc K, hcp Lu (ferromagnetic in r²SCAN, unlike the real metal; the moments lower that metal by about 25 meV per Lu atom), black P (measured enthalpies usually start from red P or else from white P, which lies higher) and orthorhombic S₈.", "No moments survive from a start with parallel spins.", "The band gap is indirect, from the zone-boundary point k = (0, 0.5, 0.5) to the zone-boundary point k = (0.5, 0, 0.5). The least direct gap lies at the zone-boundary point k = (0.5, 0.5, 0). Here k is in the reciprocal axes of the conventional cell."]}, "run_times": {"relaxation_and_ground_state": ["The learned potential PET-MAD, first guess at the structure, which DFT may not use (20 atoms): 19 s on 4 vCPUs (Intel Xeon).", "r²SCAN single point, 2 runs (20 atoms): 14 s (24 k-points, spin-polarised) and 22 s (90 k-points) on 16 vCPUs (Intel Xeon).", "r²SCAN relaxation (20 atoms, 24 k-points, 8 steps): 30 s on 16 vCPUs (Intel Xeon).", "r²SCAN single point with band energies, 2 runs (20 atoms, 24 k-points): 21 s (bands at 89 k-points) and 60 s (bands at 108 k-points) on 16 vCPUs (Intel Xeon).", "Together these used 40 vCPU-minutes."]}}